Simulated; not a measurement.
{"series": "Ordered monolayers: R–COOH → RCOO* + ½ H₂; bare Ru(10-10); 4.36 molecules per nm²", "what_changes": "the tail", "about": "These values are gathered from the members' own records, and the series may have further members that aren't given here. A pair of members is compared in the methods that have both. The methods disagree on it if two put it in opposite orders, each by more than any stated margin, and it's otherwise too close to tell if one is within that margin. Signs are counted likewise. A percentage is null where the mean size is within the margin. Agreement between methods doesn't show that they're right.", "quantities": [{"quantity": "the energy of the equation, per molecule, in eV", "methods_and_checks": ["Plane-wave PAW DFT in VASP 6.6.1, at 0 K with no vibrations. rev-vdW-DF2 relaxed the structures, and r²SCAN+rVV10, optB88-vdW and BEEF-vdW are single points on those. These calculations missed our marks against measured monolayers, as their changes of work function are off by 69 to 87%, mostly too negative, and their energies are unchecked. A second, harder search of 55 random layers found a packing over 0.1 eV lower for 3 of them, by up to 0.3 eV (16%). It moved their changes of work function, which depend strongly on the packing, by about 0.14 eV (12%) on average, and by up to 1.6 eV."], "members": [{"member": "R = butyl", "rev-vdW-DF2": -2.08, "r²SCAN+rVV10": -2.22, "optB88-vdW": -2.29, "BEEF-vdW": -1.77}, {"member": "R = phenyl", "rev-vdW-DF2": -2.16, "r²SCAN+rVV10": -2.33, "optB88-vdW": -2.37, "BEEF-vdW": -1.83}, {"member": "R = octyl", "rev-vdW-DF2": -2.44, "r²SCAN+rVV10": -2.58, "optB88-vdW": -2.79, "BEEF-vdW": -2.07}, {"member": "R = dodecyl", "rev-vdW-DF2": -2.79, "r²SCAN+rVV10": -2.94, "optB88-vdW": -3.29, "BEEF-vdW": -2.36}, {"member": "R = octadecyl", "rev-vdW-DF2": -3.33, "r²SCAN+rVV10": -3.48, "optB88-vdW": -4.04, "BEEF-vdW": -2.8}], "agreement": {"margin": 0.1, "all methods": {"on_each_member's_sign": {"agree": 5, "disagree": 0}, "on_each_pair's_order": {"agree": 9, "disagree": 0, "too_close_to_tell": 1}}, "r²SCAN+rVV10 against rev-vdW-DF2": {"on_each_member's_sign": {"agree": 5, "disagree": 0}, "on_each_pair's_order": {"agree": 9, "disagree": 0, "too_close_to_tell": 1}, "mean_difference": -0.15, "mean_absolute_difference_as_percent_of_the_mean_size": 5.9, "mean_absolute_difference_in_changes_between_members_as_percent_of_their_mean_size": 2.2}, "optB88-vdW against rev-vdW-DF2": {"on_each_member's_sign": {"agree": 5, "disagree": 0}, "on_each_pair's_order": {"agree": 9, "disagree": 0, "too_close_to_tell": 1}, "mean_difference": -0.396, "mean_absolute_difference_as_percent_of_the_mean_size": 15.5, "mean_absolute_difference_in_changes_between_members_as_percent_of_their_mean_size": 41.2}, "BEEF-vdW against rev-vdW-DF2": {"on_each_member's_sign": {"agree": 5, "disagree": 0}, "on_each_pair's_order": {"agree": 9, "disagree": 0, "too_close_to_tell": 1}, "mean_difference": 0.394, "mean_absolute_difference_as_percent_of_the_mean_size": 15.4, "mean_absolute_difference_in_changes_between_members_as_percent_of_their_mean_size": 17.3}}}, {"quantity": "the change of work function, in eV", "methods_and_checks": ["Plane-wave PAW DFT in VASP 6.6.1, at 0 K with no vibrations. rev-vdW-DF2 relaxed the structures, and r²SCAN+rVV10, optB88-vdW and BEEF-vdW are single points on those. These calculations missed our marks against measured monolayers, as their changes of work function are off by 69 to 87%, mostly too negative, and their energies are unchecked. A second, harder search of 55 random layers found a packing over 0.1 eV lower for 3 of them, by up to 0.3 eV (16%). It moved their changes of work function, which depend strongly on the packing, by about 0.14 eV (12%) on average, and by up to 1.6 eV."], "members": [{"member": "R = butyl", "rev-vdW-DF2": -1.47, "r²SCAN+rVV10": -1.44, "optB88-vdW": -1.42, "BEEF-vdW": -1.26}, {"member": "R = phenyl", "rev-vdW-DF2": -1.6, "r²SCAN+rVV10": -1.58, "optB88-vdW": -1.56, "BEEF-vdW": -1.42}, {"member": "R = octyl", "rev-vdW-DF2": -1.41, "r²SCAN+rVV10": -1.37, "optB88-vdW": -1.37, "BEEF-vdW": -1.21}, {"member": "R = dodecyl", "rev-vdW-DF2": -1.41, "r²SCAN+rVV10": -1.38, "optB88-vdW": -1.37, "BEEF-vdW": -1.21}, {"member": "R = octadecyl", "rev-vdW-DF2": -1.38, "r²SCAN+rVV10": -1.36, "optB88-vdW": -1.34, "BEEF-vdW": -1.19}], "agreement": {"margin": 0.3, "all methods": {"on_each_member's_sign": {"agree": 5, "disagree": 0}, "on_each_pair's_order": {"agree": 0, "disagree": 0, "too_close_to_tell": 10}}, "r²SCAN+rVV10 against rev-vdW-DF2": {"on_each_member's_sign": {"agree": 5, "disagree": 0}, "on_each_pair's_order": {"agree": 0, "disagree": 0, "too_close_to_tell": 10}, "mean_difference": 0.028, "mean_absolute_difference_as_percent_of_the_mean_size": 1.9, "mean_absolute_difference_in_changes_between_members_as_percent_of_their_mean_size": null}, "optB88-vdW against rev-vdW-DF2": {"on_each_member's_sign": {"agree": 5, "disagree": 0}, "on_each_pair's_order": {"agree": 0, "disagree": 0, "too_close_to_tell": 10}, "mean_difference": 0.042, "mean_absolute_difference_as_percent_of_the_mean_size": 2.9, "mean_absolute_difference_in_changes_between_members_as_percent_of_their_mean_size": null}, "BEEF-vdW against rev-vdW-DF2": {"on_each_member's_sign": {"agree": 5, "disagree": 0}, "on_each_pair's_order": {"agree": 0, "disagree": 0, "too_close_to_tell": 10}, "mean_difference": 0.196, "mean_absolute_difference_as_percent_of_the_mean_size": 13.5, "mean_absolute_difference_in_changes_between_members_as_percent_of_their_mean_size": null}}}]}